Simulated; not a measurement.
{"what": "the Hf 4f XPS line, atom by atom", "series": ["the Hf 4f line in this stack, by the atom's bonds and depth, with typical atoms of the commonest and the most unlike bondings", "the core lines of amorphous HfO₂ on amorphous SiO₂ and of stacks of the same bonding, by the share of Zr among Hf and Zr"], "stack": "amorphous Hf₀.₅Zr₀.₅O₂ on amorphous SiO₂", "model": "The clean cell has 225 atoms and is 11.0 × 11.0 Å in the plane. It repeats 12 Å of amorphous Hf₀.₅Zr₀.₅O₂ and 12 Å of amorphous SiO₂, with no vacuum. The periodic stack has 12 Å of amorphous Hf₀.₅Zr₀.₅O₂ and 12 Å of amorphous SiO₂, with two abrupt interfaces and no hydrogen. Both glasses were melted and quenched together, with walls to keep their cations from mixing, on the learned potential NEP89, and then annealed on the learned potential PET-MAD, while a restraint kept the layers from polarising along the normal. This one was chosen from 12 that r²SCAN relaxed, by their energies, gaps, built-in fields and odd coordinations. It was made with Hf, of which Zr then replaced half. r²SCAN aged it by keeping whichever of 483 local disturbances lowered it, and relaxed its atoms and its period at a fixed area. It is one model of many possible local structures.", "method": "XPS binding energies by ΔSCF in VASP 6.6.1, with plane waves to 420 eV and PAW potentials, in the screened hybrid HSE06, the meta-GGA r²SCAN and the GGA PBEsol, each self-consistent. A binding energy is the total energy with one core electron taken from one atom, less the ground state's, with the atoms held. The valence electrons relax about the hole. The hole is spherical and has no spin, and the other core electrons are frozen, so there are no multiplets, spin–orbit splittings, satellites or widths. The structures were relaxed beforehand in our DFT code's HSE06. The runs have the one k-point (¼, ¼, ¼). The electron leaves the cell, and the hole's periodic images are removed by this study's own solution of Komsa and Pasquarello's model, with the layers' calculated optical permittivities. That leaves a lone hole at its nearest interface, with the thick layer on each side going on for ever, and with any layer of under 8.5 Å between them as it is. No layer has free carriers. The PAW files are Hf_sv_GW, O, Si_GW and Zr_sv. VASP's warning from BRMIX comes once, as a charged cell's run starts from neutral atoms' densities, and is harmless there. Where mixing didn't settle, a run went on by direct minimisation, and any error from FEXCP is that first try's.", "known_errors": "Against measurements, this study's HSE06 values (r²SCAN's at metals) were off on average by 0.32 eV (28.4%) in 55 shifts of atoms at interfaces or defects (with the right sign in 50 of the 51 of 0.3 eV or more), 0.33 eV (12.1%) in 16 shifts between layers (with the right sign in 16 of the 16 of 0.3 eV or more) and 0.42 eV (42% of a typical shift of 1 eV) in 38 lines counted from another element's or from a metal's Fermi level. Our marks are 25% with nine right signs in ten for each of the first two groups, and 0.5 eV for the third. By those, the first misses. Without GeO₂'s values, whose miss led us to change Ge's PAW file, the first group was 0.29 eV (26.6%) off, and the first misses. 49 more measured values have no calculated one. A measured peak's assignment to a bonding is itself often inferred, and some were measured on another shell, as Ga's and Ge's 3d. As a test of the frozen core, HSE06's shifts between gas molecules were set against all-electron ΔSCF in PySCF: Hf 4f was, on average over 3 shifts, 0.29 eV (21%) too large. In r²SCAN, a cell of twice the area moved six shifts in three clean stacks by up to 0.04 eV (4% of a shift of 1 eV), and a 4 × 4 mesh of k-points by up to 0.01. A shift between two layers includes this model's interface dipole. Its error can only be judged from the band offsets, which have the functional's own error too.", "conventions": "A shift is positive where the binding energy is higher, and counts from a layer's mean line in the clean stack: Hf 4f from that of the amorphous Hf₀.₅Zr₀.₅O₂. A mean line is that of the layer's regular inner atoms, with their mean initial state and the mean screening of up to three of them. A shift's initial-state part is that of the core's Kohn–Sham level in the ground state, and its final-state part is the rest, which comes from how the hole is screened. Each binding energy is calculated as a difference from the same line in a gas. A shift uses no measured value. The valence edge of amorphous Hf₀.₅Zr₀.₅O₂ is its bulk's, at the layer's middle in the clean stack, in each functional's own bands, and a crystal's includes spin–orbit coupling. Its distance from this cell's last filled level is our DFT code's, with r²SCAN's for PBEsol. A measurement from the Fermi level is higher by that level's height over the edge. An IAO charge is an atom's charge in our DFT code's intrinsic atomic orbitals, in HSE06, without the hole. Atoms keep their numbers in the clean stack. A depth counts from the plane that divides two layers, which an interface's own atoms can lie on either side of. Interface 1 is amorphous Hf₀.₅Zr₀.₅O₂ under amorphous SiO₂. Interface 2 is amorphous Hf₀.₅Zr₀.₅O₂ over amorphous SiO₂.", "mean_lines": [{"line": "Hf 4f", "layer": "amorphous Hf₀.₅Zr₀.₅O₂", "inner_atoms": 11, "of_which_a_hole_counts_in_the_mean": 3, "shift_eV": "the zero", "Hf 4f binding energy from the valence edge of amorphous Hf₀.₅Zr₀.₅O₂, less that of gaseous HfF₄ from the vacuum, eV": {"HSE06": -11.49, "r²SCAN": -10.7, "PBEsol": -10.43}, "standard_deviation_of_their_initial_state_shifts_in_PBEsol_eV": 0.23, "slope_of_the_layer's_initial_state_shifts_along_z_in_PBEsol_eV_per_nm": -0.23, "part of the line that is screening by the other layers, in the continuum model, eV": 0.06}], "atoms_with_a_hole": [{"atom": "Hf18", "place": "6.1 Å into the amorphous Hf₀.₅Zr₀.₅O₂ from interface 1", "bonds_angstrom": {"O119": 2.033, "O73": 2.104, "O86": 2.129, "O181": 2.154, "O84": 2.174, "O55": 2.206, "O171": 2.216}, "iao_charge": 1.56, "Hf 4f shift, eV": {"HSE06": -0.14, "r²SCAN": -0.12, "PBEsol": -0.1}, "parts_of_PBEsol's_shift_eV": {"initial_state": -0.1, "final_state": 0.0}}, {"atom": "Hf38", "place": "5.9 Å into the amorphous Hf₀.₅Zr₀.₅O₂ from interface 1", "bonds_angstrom": {"O186": 2.006, "O106": 2.046, "O101": 2.054, "O107": 2.075, "O120": 2.113, "O109": 2.402}, "iao_charge": 1.56, "Hf 4f shift, eV": {"HSE06": -0.24, "r²SCAN": -0.24, "PBEsol": -0.21}, "parts_of_PBEsol's_shift_eV": {"initial_state": -0.21, "final_state": 0.0}}, {"atom": "Hf20", "place": "3.0 Å into the amorphous Hf₀.₅Zr₀.₅O₂ from interface 1", "bonds_angstrom": {"O91": 2.099, "O222": 2.129, "O195": 2.15, "O106": 2.16, "O109": 2.16, "O69": 2.201, "O50": 2.315}, "iao_charge": 1.57, "Hf 4f shift, eV": {"HSE06": 0.27, "r²SCAN": 0.26, "PBEsol": 0.25}, "parts_of_PBEsol's_shift_eV": {"initial_state": 0.24, "final_state": 0.01}}, {"atom": "Hf4", "place": "0.2 Å into the amorphous Hf₀.₅Zr₀.₅O₂ from interface 2", "bonds_angstrom": {"O169": 1.95, "O225": 1.977, "O212": 2.118, "O70": 2.134, "O213": 2.166, "O214": 2.183}, "iao_charge": 1.59, "Hf 4f shift, eV": {"HSE06": -0.09, "r²SCAN": -0.08, "PBEsol": -0.09}, "parts_of_PBEsol's_shift_eV": {"initial_state": -0.41, "final_state": 0.32}}, {"atom": "Hf16", "place": "0.9 Å into the amorphous Hf₀.₅Zr₀.₅O₂ from interface 2", "bonds_angstrom": {"O214": 1.979, "O59": 1.99, "O112": 2.016, "O208": 2.087, "O102": 2.139}, "iao_charge": 1.61, "Hf 4f shift, eV": {"HSE06": 0.2, "r²SCAN": 0.17, "PBEsol": 0.18}, "parts_of_PBEsol's_shift_eV": {"initial_state": -0.06, "final_state": 0.24}}], "agreement_of_the_functionals_on_those_shifts": {"margin": 0.1, "all methods": {"on_each_atom's_sign": {"agree": 3, "disagree": 0, "too_close_to_tell": 2}, "on_each_pair's_order": {"agree": 7, "disagree": 0, "too_close_to_tell": 3}}, "r²SCAN against HSE06": {"on_each_atom's_sign": {"agree": 4, "disagree": 0, "too_close_to_tell": 1}, "on_each_pair's_order": {"agree": 7, "disagree": 0, "too_close_to_tell": 3}, "mean_difference": -0.002, "mean_absolute_difference_as_percent_of_the_mean_size": 7.4, "mean_absolute_difference_in_changes_between_atoms_as_percent_of_their_mean_size": 8.8}, "PBEsol against HSE06": {"on_each_atom's_sign": {"agree": 3, "disagree": 0, "too_close_to_tell": 2}, "on_each_pair's_order": {"agree": 7, "disagree": 0, "too_close_to_tell": 3}, "mean_difference": 0.006, "mean_absolute_difference_as_percent_of_the_mean_size": 11.7, "mean_absolute_difference_in_changes_between_atoms_as_percent_of_their_mean_size": 12.5}}, "PBEsol's initial-state shifts of all the Hf atoms, with no hole": [{"layer": "amorphous Hf₀.₅Zr₀.₅O₂", "bonded_to": "five O", "atoms": 1, "mean_eV": -0.06}, {"layer": "amorphous Hf₀.₅Zr₀.₅O₂", "bonded_to": "six O", "atoms": 11, "mean_eV": -0.16, "range_eV": [-0.47, 0.48]}, {"layer": "amorphous Hf₀.₅Zr₀.₅O₂", "bonded_to": "seven O", "atoms": 8, "mean_eV": 0.04, "range_eV": [-0.37, 0.49]}], "median minutes for one hole on 32 CPUs, with each functional starting from the last one's orbitals": {"PBEsol": 5.1, "r²SCAN": 3.9, "HSE06": 24.8}, "run_times": ["single points of the ground state in VASP, in PBEsol, then r²SCAN, then HSE06 (225 atoms): 3,422 s on 32 vCPUs (AMD EPYC).", "single points with a core hole in VASP, in PBEsol, then r²SCAN, then HSE06, 5 runs (225 atoms): 1,465 to 2,399 s each on 32 vCPUs (AMD EPYC, Intel Xeon)."]}